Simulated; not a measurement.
{"formula": "Ti3Fe3Ge2Si", "space_group": "P-62m", "property": "plasma frequency and Fermi velocity", "method": {"name": "r²SCAN", "program": "The DFT code and BoltzTraP2 26.3.1", "known_error": "In our tests on 28 metals, its plasma frequencies missed the measured ones by 13% in the median and were mostly too high, most of all in the magnets Fe and FeSn, at 1.7 and 2.6 times the measured."}, "notes": ["BoltzTraP2 interpolated the bands from 165 irreducible k-points. The sums over the Fermi surface are at 300 K, without spin–orbit coupling. The plasma frequency is Drude's, unscreened. All electrons are taken to have one mean free path λ, which isn't calculated. Correlations that make electrons heavier are left out.", "These are the figures of the magnetic order that is given, and can change much with that order.", "The remaining notes are on the crystal's structure and ground state.", "r²SCAN can give a metal moments that are too large, or that the real one lacks, and can choose the wrong order."], "caution": "The crystal's structure or ground state is in some doubt; see the notes after the results.", "values": {"plasma_frequency_eV": 2.15, "rms_fermi_velocity_1e5_m_per_s": 2.19, "resistivity_times_mean_free_path_1e-16_ohm_m2": 25.2, "lowest_plasma_frequency_eV": 1.66, "highest_plasma_frequency_eV": 2.89, "resistivity_times_mean_free_path_along_best_axis_1e-16_ohm_m2": 14.9, "resistivity_times_mean_free_path_along_worst_axis_1e-16_ohm_m2": 38.7}, "structure": {"cell": {"a": 6.494, "c": 3.376}, "sites": [["Ti", "3f", 0.4037, 0, 0], ["Fe", "3g", 0.751, 0, 0.5], ["Ge", "2d", "1/3", "2/3", 0.5], ["Si", "1a", 0, 0, 0]], "relaxed_in": "r²SCAN", "starting_structure": "a guess, made by putting other elements into another crystal's structure, and relaxing or resizing it with learned potentials"}, "ground_state": {"method": "r²SCAN", "program": "dft", "energy_above_hull_meV_per_atom": 0, "magnetic_order": "antiferromagnetic"}, "notes_on_the_results": {"notes": ["The plasma frequency is 1.66 eV in the ab plane and 2.89 along c, with a root mean square of 2.15. On their own k-mesh, these sums have 0.50 states per eV and atom at the Fermi level.", "The resistivity times λ is 38.7 × 10⁻¹⁶ Ω m² in the ab plane and 14.9 along c, with a harmonic mean of 25.2.", "The remaining notes are on the crystal's structure and ground state.", "In its magnetic order, a distortion strains the crystal by up to 0.4% and shifts atoms by up to 0.01 Å, which is averaged out in the structure that is given."]}, "run_times": {"this_property": ["r²SCAN single point with band energies, 3 runs (18 atoms, 480 k-points, spin-polarised): from 71 s (bands at 66 k-points) to 2.7 min (bands at 320 k-points) on 16 vCPUs (AMD EPYC), summing to 5.9 min.", "BoltzTraP2, band interpolation and Boltzmann transport, 2 runs (18 atoms, 20 bands): 5 s (66 irreducible k-points) and 6 s (165 irreducible k-points) on 4 vCPUs (AMD EPYC).", "Together these used 95 vCPU-minutes."]}}